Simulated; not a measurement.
{"formula": "Fr2HF", "space_group": "I4_1/amd", "property": "Bader charges", "method": {"name": "r²SCAN+rVV10, with Bader's analysis of the density", "program": "our DFT code", "known_error": "In our tests on over 100 crystals, our DFT code's and VASP's mean charges of an element differed by 0.01 e in the median, and by about 0.3 e at most, in perchlorates, where our DFT code's match a calculation with all the electrons."}, "notes": ["A Bader charge is not an oxidation state: in a salt it's usually smaller, and in an alloy it also counts how the atoms share the space.", "Our own script averages the atoms' charges, and gives any maximum of the density on a bond between two like atoms of a non-metal or metalloid to those atoms.", "The values leave out spin–orbit coupling.", "The remaining notes are on the crystal's structure and ground state.", "Nearly all the compounds of Fr from which the hull is built are copies of like elements' compounds, so a missing competing phase is likelier than usual.", "The gap in r²SCAN+rVV10 is typically 20 to 30% too narrow, by our tests."], "values": {"mean_charges_e": {"Fr": 0.83, "H": -0.75, "F": -0.9}, "mean_basin_volumes_Å3": {"Fr": 42.4, "H": 17.4, "F": 18.1}}, "structure": {"origin_choice": 2, "cell": {"a": 6.214, "c": 12.467}, "sites": [["Fr", "8e", 0, 0.25, 0.1325], ["H", "4a", 0, 0.75, 0.125], ["F", "4b", 0, 0.25, 0.375]], "relaxed_in": "r²SCAN+rVV10", "starting_structure": "a guess, made by putting other elements into another crystal's structure, with its cell estimated from like compounds, by learned potentials and a fit to DFT's volumes"}, "ground_state": {"method": "r²SCAN+rVV10", "program": "our DFT code", "energy_above_hull_meV_per_atom": 3, "magnetic_order": "none"}, "run_times": {"this_property": ["Our DFT code, r²SCAN+rVV10 single point with Bader charges (8 atoms, 144 k-points): 50 s on 4 vCPUs (Intel Xeon)."]}}